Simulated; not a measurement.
{"formula": "CdAt2", "space_group": "P-3m1", "property": "Bader charges", "method": {"name": "r²SCAN+rVV10, with Bader's analysis of the density", "program": "our DFT code", "known_error": "In our tests on over 100 crystals, our DFT code's and VASP's mean charges of an element differed by 0.01 e in the median, and by about 0.3 e at most, in perchlorates, where our DFT code's match a calculation with all the electrons."}, "notes": ["A Bader charge is not an oxidation state: in a salt it's usually smaller, and in an alloy it also counts how the atoms share the space.", "Our own script averages the atoms' charges, and gives any maximum of the density on a bond between two like atoms of a non-metal or metalloid to those atoms.", "The values leave out spin–orbit coupling.", "The remaining notes are on the crystal's structure and ground state.", "Nearly all the compounds of At from which the hull is built are copies of like elements' compounds, so a missing competing phase is likelier than usual.", "Spin–orbit coupling, left out unless a result names it, is strong in At. In our r²SCAN tests it raised four astatides' formation energies by 0.2 eV per At atom, lowered KAtF₄'s by as much, and narrowed the astatides' gaps by up to 0.9 eV.", "The gap in r²SCAN+rVV10 is typically 20 to 30% too narrow, by our tests.", "With spin–orbit coupling a gap in r²SCAN+rVV10 is usually too narrow, so it needn't be nearer the real one than the gap without."], "structure": {"cell": {"a": 4.35, "c": 7.065}, "sites": [["Cd", "1a", 0, 0, 0], ["At", "2d", "1/3", "2/3", 0.2534]], "relaxed_in": "r²SCAN+rVV10", "starting_structure": "a guess, made by putting other elements into another crystal's structure, with its cell estimated from like compounds, by learned potentials and a fit to DFT's volumes"}, "values": {"mean_charges_e": {"Cd": 0.77, "At": -0.39}, "mean_basin_volumes_Å3": {"Cd": 19.9, "At": 47.9}}, "ground_state": {"method": "r²SCAN+rVV10", "program": "our DFT code", "energy_above_hull_meV_per_atom": 0, "magnetic_order": "none"}, "run_times": {"this_property": ["Our DFT code, r²SCAN+rVV10 single point with Bader charges (3 atoms, 450 k-points): 15 s on 4 vCPUs (Intel Xeon)."]}}